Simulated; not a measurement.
{"formula": "RaP3", "space_group": "C2/m", "property": "effective masses", "method": {"name": "r²SCAN+rVV10 without spin–orbit coupling or phonons, as the bare bands' conductivity masses, averaged over each edge's carriers at 300 K", "program": "The DFT code and BoltzTraP2 26.3.1", "known_error": "In our tests against HSE06 with spin–orbit coupling, r²SCAN's mean masses were 8% off for the electrons of 12 semiconductors and 13% off for the holes of nine, which were mostly too light."}, "notes": ["A carrier's mass is the harmonic mean over directions.", "The distance to the next band is the least at one k-point, among the states within 0.1 eV of the edge.", "Coordinates of k are in the reciprocal axes of the conventional cell.", "The remaining notes are on the crystal's structure and ground state.", "Nearly all the compounds of Ra from which the hull is built are copies of like elements' compounds, so a missing competing phase is likelier than usual."], "caution": "The crystal's structure or ground state is in some doubt; see the notes after the results.", "values": {"electron_mass_mₑ": 0.48, "electron_masses_by_direction_mₑ": {"along b": 0.31, "at 4° from c": 0.48, "at 4° from the normal to the bc plane": 1.0}, "electron_density_of_states_mass_mₑ": 0.76, "effective_density_of_conduction_states_at_300_K_per_cm3": 1.7e+19, "conduction_bottom_at": "near k = (0.24, 0, −0.05)", "distance_to_the_next_conduction_band_eV": 0.63, "hole_mass_mₑ": 1.2, "hole_masses_by_direction_mₑ": {"along b": 0.76, "at 13° from c": 1.0, "at 13° from the normal to the bc plane": 3.1}, "hole_density_of_states_mass_mₑ": 2.1, "effective_density_of_valence_states_at_300_K_per_cm3": 7.4e+19, "valence_top_at": "near k = (0.51, 0, −0.55)", "distance_to_the_next_valence_band_eV": 0.4}, "structure": {"cell": {"a": 11.943, "b": 7.742, "c": 4.873, "beta": 112.39}, "sites": [["Ra", "4i", 0.1735, 0, 0.31], ["P", "4i", 0.4114, 0, 0.0271], ["P", "8j", 0.0807, 0.2694, 0.7067]], "relaxed_in": "r²SCAN+rVV10", "starting_structure": "a guess, made by putting other elements into another crystal's structure, with its cell estimated from like compounds, by learned potentials and a fit to DFT's volumes"}, "ground_state": {"method": "r²SCAN+rVV10", "program": "dft", "energy_above_hull_meV_per_atom": 0, "magnetic_order": "none"}, "notes_on_the_results": {"notes": ["The remaining notes are on the crystal's structure and ground state.", "At its size, the gap in r²SCAN+rVV10 is typically 20 to 40% too narrow, by our tests, and can be under half the real one."]}, "run_times": {"this_property": ["r²SCAN+rVV10 single point with band energies, 5 runs (8 atoms, 120 k-points): from 7 s (bands at 88 k-points) to 18 s (bands at 320 k-points) on 16 vCPUs (AMD EPYC), summing to 59 s.", "r²SCAN+rVV10 single point with band energies (8 atoms, 120 k-points, bands at 2 k-points): 12 s on 4 vCPUs (AMD EPYC).", "BoltzTraP2, band interpolation and Boltzmann transport (8 atoms, 3 bands, 569 irreducible k-points): 11 s on 4 vCPUs (AMD EPYC).", "Together these used 17 vCPU-minutes."]}}